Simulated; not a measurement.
{"series": "Adsorption of the hydrogen halides on amorphous Al₂O₃ with 7.2 F per nm²", "what_changes": "the halogen", "about": "These values are gathered from the members' own records, and the series may have further members that aren't given here. A pair of members is compared in the methods that have both. The methods disagree on it if two put it in opposite orders, each by more than any stated margin, and it's otherwise too close to tell if one is within that margin. Signs are counted likewise. A percentage is null where the mean size is within the margin. Agreement between methods doesn't show that they're right.", "quantities": [{"quantity": "adsorption energy, in eV", "methods_and_checks": ["Plane-wave PAW DFT, with one adsorbate in a periodic slab's cell. A learned potential proposed the poses, r²SCAN+rVV10 relaxed the best, and the other functionals took its lowest structure, which they relaxed again on metals and left as it was elsewhere, so another form may be lower in them. Each value is for the lowest structure found in which the adsorbate stays whole, counted from the clean slab and the free adsorbate, and is negative for binding. A member that reacted in every start, or in effect in its lowest structure, is missing. Reactions weren't searched for and no barrier was calculated, so a member with no remark on a lower product may be only metastable too. Members can also differ in their cell, as each one's coverage shows, and unlike surfaces in their slab's thickness and in how fully they're ended."], "members": [{"member": "HF", "note": "0.9 per nm²; F bonded to the surface's Al at 1.91 Å, hydrogen-bonded, with 1 Al–F bond of the slab opened; counted from a metastable form of the clean slab; the search also met a lower product of a reaction, at -1.89 eV in r²SCAN+rVV10; its class is unchecked against measurements", "r²SCAN+rVV10": -1.0, "rev-vdW-DF2": -0.91, "RPBE-D3": -0.79, "HSE06-D3": -0.89, "ωB97M-V": -0.9}, {"member": "HCl", "note": "0.9 per nm²; Cl bonded to the surface's Al at 2.48 Å, hydrogen-bonded, with 1 Al–F bond of the slab opened; counted from a metastable form of the clean slab; its class is unchecked against measurements", "r²SCAN+rVV10": -0.68, "rev-vdW-DF2": -0.62, "RPBE-D3": -0.59, "HSE06-D3": -0.66, "ωB97M-V": -0.59}, {"member": "HBr", "note": "0.9 per nm²; Br bonded to the surface's Al at 2.65 Å, hydrogen-bonded, with 1 Al–F bond of the slab opened; counted from a metastable form of the clean slab; its class is unchecked against measurements", "r²SCAN+rVV10": -0.64, "rev-vdW-DF2": -0.59, "RPBE-D3": -0.59, "HSE06-D3": -0.66, "ωB97M-V": -0.56}], "agreement": {"margin": 0.05, "all methods": {"on_each_member's_sign": {"agree": 3, "disagree": 0}, "on_each_pair's_order": {"agree": 2, "disagree": 0, "too_close_to_tell": 1}}, "rev-vdW-DF2 against r²SCAN+rVV10": {"on_each_member's_sign": {"agree": 3, "disagree": 0}, "on_each_pair's_order": {"agree": 2, "disagree": 0, "too_close_to_tell": 1}, "mean_difference": 0.0667, "mean_absolute_difference_as_percent_of_the_mean_size": 8.6, "mean_absolute_difference_in_changes_between_members_as_percent_of_their_mean_size": 11.1}, "RPBE-D3 against r²SCAN+rVV10": {"on_each_member's_sign": {"agree": 3, "disagree": 0}, "on_each_pair's_order": {"agree": 2, "disagree": 0, "too_close_to_tell": 1}, "mean_difference": 0.117, "mean_absolute_difference_as_percent_of_the_mean_size": 15.1, "mean_absolute_difference_in_changes_between_members_as_percent_of_their_mean_size": 44.4}, "HSE06-D3 against r²SCAN+rVV10": {"on_each_member's_sign": {"agree": 3, "disagree": 0}, "on_each_pair's_order": {"agree": 2, "disagree": 0, "too_close_to_tell": 1}, "mean_difference": 0.0367, "mean_absolute_difference_as_percent_of_the_mean_size": 6.5, "mean_absolute_difference_in_changes_between_members_as_percent_of_their_mean_size": 36.1}, "ωB97M-V against r²SCAN+rVV10": {"on_each_member's_sign": {"agree": 3, "disagree": 0}, "on_each_pair's_order": {"agree": 2, "disagree": 0, "too_close_to_tell": 1}, "mean_difference": 0.09, "mean_absolute_difference_as_percent_of_the_mean_size": 11.6, "mean_absolute_difference_in_changes_between_members_as_percent_of_their_mean_size": 5.6}}}]}